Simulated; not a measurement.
{"property": "wetting of a surface by a metal: the energies of its first pseudomorphic layers", "metal": "Ta", "substrate": "Pd(111)", "series": ["Whole layers on Pd(111), by the metal", "Whole layers of Ta, by the substrate"], "slab": "The slab was cut from the bulk crystal, and its lowest 2 atoms are held. Its cell has 8 atoms.", "method": "Plane-wave PAW DFT, with a dipole correction, a 17×17 k-mesh and 0.15 eV of Gaussian smearing, from which the energies are extrapolated to none. r²SCAN+rVV10 (cutoff 450 eV) chose the structures. PBEsol (420 eV), rev-vdW-DF2 (420 eV) and RPBE (420 eV) relaxed those again wherever they give a value, with no wider search. Each of these has its own lattice constant. In the DFT code each final energy had a search for lower electronic states with collinear spins, which doesn't try every magnetic order. There is no spin–orbit, zero-point or thermal term, and no vibrations were calculated. The free atom is in each method's lowest state, which needn't be the real atom's.", "search": "Each layer has one atom in the face's smallest cell. It was relaxed from each deep hollow of the best stack so far. Each method then relaxed the best again from a shifted start with no symmetry, while the other places may be saddles. The buried layer began as the first, with its atom and the substrate's top one swapped. The face's smallest cell allows nothing with a longer period, such as a slightly denser or looser layer, a dislocation, a ripple, or an alloy or antiferromagnetic order within a layer, any of which could lie lower. The clean face is unreconstructed too, which favours wetting where the real one reconstructs.", "definitions": "A layer's energy is the best stack's with it less the best without it, for each atom, over the unstrained bulk metal. If the first is negative, a whole layer is lower than large islands on this bare surface, so the metal wets it in equilibrium. If it's positive, this pseudomorphic layer alone doesn't wet.", "known_errors": "This method missed our own mark against measurements. In r²SCAN+rVV10 the first layer's sign gave the observed growth in 29 of 35 pairs, and wrongly said 'wets' in 1 and 'does not wet' in 5, while guessing that metals alone are wetted gets 29. Most of the latter misses are cobalt's. Real growth needn't be in equilibrium, and no nitride or carbide was among those pairs. On twelve of their own faces, metals' layers, which should be zero, were within 0.04 eV of it (about 1% of their cohesive energies). The smallest cell can hold a layer that isn't stable. Growing a stack layer by layer can miss a lower one. ", "doubts": ["Some of these results are doubtful; see the notes after them."], "layers'_energies_over_the_bulk_metal_eV": {"layer 1": {"r²SCAN+rVV10": 0.34, "PBEsol": 0.28, "rev-vdW-DF2": 0.28, "RPBE": 0.35}, "layer 2": {"r²SCAN+rVV10": 0.06, "PBEsol": 0.04, "rev-vdW-DF2": 0.01, "RPBE": -0.01}, "layer 3": {"r²SCAN+rVV10": 0.31, "PBEsol": 0.31, "rev-vdW-DF2": 0.27, "RPBE": 0.23}}, "agreement_on_the_sign": {"layer 1": "all 4 methods agree", "layer 2": "too close to tell, as a value is within 0.04 eV of zero", "layer 3": "all 4 methods agree"}, "first_layer's_change_of_the_surface_energy_J_per_m2": {"r²SCAN+rVV10": 0.84, "PBEsol": 0.69, "rev-vdW-DF2": 0.67, "RPBE": 0.83}, "first_layer's_binding_against_free_atoms_eV": {"r²SCAN+rVV10": 7.96, "PBEsol": 8.65, "rev-vdW-DF2": 7.98, "RPBE": 7.12}, "first_layer_buried_under_the_substrate's_top_layer_over_lying_on_it_eV": {"r²SCAN+rVV10": -1.12, "PBEsol": -1.15, "rev-vdW-DF2": -1.14, "RPBE": -1.18}, "free_atom's_unpaired_electrons": {"r²SCAN+rVV10": 3.0, "PBEsol": 3.0, "rev-vdW-DF2": 3.0, "RPBE": 3.0}, "bulk_metal_cohesive_energy_eV": {"r²SCAN+rVV10": 8.31, "PBEsol": 8.93, "rev-vdW-DF2": 8.26, "RPBE": 7.48}, "in_r²SCAN+rVV10": {"surface_cell_ang": [[2.751, 0.0], [1.375, 2.382]], "bulk_metal": "bcc, with a = 3.294 Å", "principal_strains_of_the_layers_percent": {"against its own bcc (110)": [2.3, -16.5], "against fcc (111) at the same volume per atom": [-6.3, -6.3]}, "clean_slab": {"work_function_eV": 5.26}, "with 1 layer": {"neighbours_beneath_from_the_first_layer_up": ["3 Pd at 2.74 Å, and straight above Pd at a depth of 6.82 Å"], "top_layer's_other_places_over_this_one_eV": {"3 Pd at 2.74 Å, and straight above Pd at a depth of 4.54 Å": 0.01}, "bader_charges_from_the_first_layer_up_e": [0.4], "Hirshfeld_moments_from_the_first_layer_up_muB": [0.19], "top_layer's_d_band_centre_within_-10_to_8_eV_of_the_Fermi_level_eV": 0.97, "work_function_eV": 5.25, "atoms_ang": ["Pd 1.376 0.794 2.000", "Pd 2.751 1.588 4.246", "Pd 0.000 0.000 6.486", "Pd 1.375 0.794 8.735", "Pd 2.751 1.588 10.983", "Pd 0.000 0.000 13.234", "Pd 1.376 0.794 15.505", "Pd 2.751 1.588 17.822", "Ta 4.126 2.382 20.051"]}, "with 2 layers": {"neighbours_beneath_from_the_first_layer_up": ["3 Pd at 2.74 Å, and straight above Pd at a depth of 6.82 Å", "1 Ta at 2.84 Å and 1 Ta at 2.85 Å"], "top_layer's_other_places_over_this_one_eV": {"3 Ta at 3.04 Å, and straight above Pd at a depth of 7.15 Å": 0.11}, "bader_charges_from_the_first_layer_up_e": [0.44, -0.02], "Hirshfeld_moments_from_the_first_layer_up_muB": [-0.01, 0.0], "top_layer's_d_band_centre_within_-10_to_8_eV_of_the_Fermi_level_eV": 1.04, "work_function_eV": 5.36, "atoms_ang": ["Pd 1.376 0.794 2.000", "Pd 2.751 1.588 4.246", "Pd 0.000 -0.001 6.486", "Pd 1.376 0.792 8.734", "Pd 2.752 1.585 10.983", "Pd 0.001 -0.004 13.235", "Pd 1.377 0.794 15.503", "Pd 2.752 1.586 17.821", "Ta 4.128 2.388 20.054", "Ta 6.878 4.740 22.544"]}, "with 3 layers": {"neighbours_beneath_from_the_first_layer_up": ["3 Pd at 2.74 Å, and straight above Pd at a depth of 6.82 Å", "2 Ta at 2.90 Å", "2 Ta at 2.87 Å"], "top_layer's_other_places_over_this_one_eV": {"2 Ta at 2.85 Å, and straight above Ta at a depth of 5.04 Å": 0.02}, "bader_charges_from_the_first_layer_up_e": [0.39, 0.06, -0.04], "Hirshfeld_moments_from_the_first_layer_up_muB": [0.0, 0.0, 0.0], "top_layer's_d_band_centre_within_-10_to_8_eV_of_the_Fermi_level_eV": 1.05, "work_function_eV": 5.43, "atoms_ang": ["Pd 1.376 0.794 2.000", "Pd 2.751 1.588 4.246", "Pd -0.002 0.001 6.486", "Pd 1.371 0.796 8.734", "Pd 2.744 1.590 10.983", "Pd -0.009 0.005 13.235", "Pd 1.368 0.797 15.502", "Pd 2.745 1.592 17.824", "Ta 4.128 2.390 20.057", "Ta 7.554 3.593 22.611", "Ta 9.620 4.789 25.126"]}, "with the buried layer": {"top_atoms_ang": ["Pd 0.000 0.000 13.254", "Pd 1.376 0.794 15.564", "Ta 2.751 1.588 17.806", "Pd 5.502 3.176 20.024"]}}, "notes_on_the_results": {"doubts": ["The program questioned the state or energy of the stack of 1 in r²SCAN+rVV10 (unconfirmed_state), the stack of 1 in RPBE (unconfirmed_state), the stack of 2 in r²SCAN+rVV10 (unconfirmed_state), the stack of 2 in RPBE (unconfirmed_state) and the stack of 3 in r²SCAN+rVV10 (unconfirmed_state).", "The clean slab is magnetic in r²SCAN+rVV10 and RPBE, which may be an artefact, and the energies there include whatever of that magnetism the metal quenches."]}, "run_times": ["r²SCAN+rVV10 relaxation of a bulk metal in the DFT code, 2 runs (1 atoms): 9 to 12 s each on 8 vCPUs (AMD EPYC).", "r²SCAN+rVV10 relaxation of a clean slab (8 atoms): 162 s on 16 vCPUs (AMD EPYC).", "r²SCAN+rVV10 relaxation of whole layers, with the search for lower states, in the DFT code, 11 runs (9 to 11 atoms): 290 to 928 s each on 8 vCPUs (AMD EPYC).", "r²SCAN+rVV10 relaxation of whole layers from a shifted start, with no symmetry, in the DFT code, 4 runs (9 to 11 atoms): 118 to 304 s each on 8 vCPUs (AMD EPYC).", "PBEsol relaxation of a bulk metal in the DFT code, 2 runs (1 atoms): 7 to 8 s each on 8 vCPUs (AMD EPYC).", "PBEsol relaxation of a clean slab (8 atoms): 14 s on 16 vCPUs (AMD EPYC).", "PBEsol relaxation of whole layers, with the search for lower states, in the DFT code, 4 runs (9 to 11 atoms): 225 to 314 s each on 8 vCPUs (AMD EPYC).", "PBEsol relaxation of whole layers from a shifted start, with no symmetry, in the DFT code, 4 runs (9 to 11 atoms): 55 to 89 s each on 8 vCPUs (AMD EPYC).", "rev-vdW-DF2 relaxation of a bulk metal in the DFT code, 2 runs (1 atoms): 9 to 11 s each on 8 vCPUs (AMD EPYC).", "rev-vdW-DF2 relaxation of a clean slab (8 atoms): 10 s on 16 vCPUs (AMD EPYC).", "rev-vdW-DF2 relaxation of whole layers, with the search for lower states, in the DFT code, 4 runs (9 to 11 atoms): 378 to 457 s each on 8 vCPUs (AMD EPYC).", "rev-vdW-DF2 relaxation of whole layers from a shifted start, with no symmetry, in the DFT code, 4 runs (9 to 11 atoms): 110 to 357 s each on 8 vCPUs (AMD EPYC).", "RPBE relaxation of a bulk metal in the DFT code, 2 runs (1 atoms): 9 to 12 s each on 8 vCPUs (AMD EPYC).", "RPBE relaxation of a clean slab (8 atoms): 8 s on 16 vCPUs (AMD EPYC).", "RPBE relaxation of whole layers, with the search for lower states, in the DFT code, 4 runs (9 to 11 atoms): 177 to 545 s each on 8 vCPUs (AMD EPYC).", "RPBE relaxation of whole layers from a shifted start, with no symmetry, in the DFT code, 4 runs (9 to 11 atoms): 102 to 197 s each on 8 vCPUs (AMD EPYC).", "r²SCAN+rVV10 single point of a clean slab, with the search for lower states, in the DFT code (8 atoms): 124 s on 16 vCPUs (AMD EPYC).", "r²SCAN+rVV10 states of a free atom in the DFT code (1 atoms): 49 s on 8 vCPUs (AMD EPYC).", "PBEsol single point of a clean slab, with the search for lower states, in the DFT code (8 atoms): 56 s on 16 vCPUs (AMD EPYC).", "PBEsol states of a free atom in the DFT code (1 atoms): 16 s on 8 vCPUs (AMD EPYC).", "rev-vdW-DF2 single point of a clean slab, with the search for lower states, in the DFT code (8 atoms): 54 s on 16 vCPUs (AMD EPYC).", "rev-vdW-DF2 states of a free atom in the DFT code (1 atoms): 31 s on 8 vCPUs (AMD EPYC).", "RPBE single point of a clean slab, with the search for lower states, in the DFT code (8 atoms): 65 s on 16 vCPUs (AMD EPYC).", "RPBE states of a free atom in the DFT code (1 atoms): 17 s on 8 vCPUs (AMD EPYC)."]}